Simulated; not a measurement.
{"reaction": "TaBr5 + AlH(CH3)2 → TaHBr4 + Al(CH3)2Br", "what": "Exchange of ligands in the gas: Br on Ta changes places with H on the Al of AlH(CH3)2.", "about": "One reaction of two uncharged molecules in the gas. The first is a precursor for atomic layer or chemical vapour deposition, a fragment of one or the product of its earlier exchanges, and the other a co-reactant, etchant, by-product or radical that it may meet. Such reactions run where doses overlap, and are only analogues of those on a surface. The reaction was listed by rule, so the same pair may react faster in another way, and its molecules may never have been made. Each is taken as a monomer, though some, such as BH3 and many of Al's, dimerise. Formulas show which atoms are joined, and no multiple bonds.", "method": {"program": "PySCF 2.15.1, in Gaussian basis sets with density fitting. Elements beyond Kr have scalar-relativistic core potentials, and lighter ones no relativity.", "search": "The learned potential OrbMol-v2 searched each molecule's shapes, conformers and spins. It sought the path from random guesses with the bonds half made, and by drawing the free molecules together, and followed each saddle down on both sides. Isomers of one complex are taken to interconvert freely.", "structures": "The lowest few forms of each molecule and the lowest path's saddles were relaxed in ωB97X-D3(BJ), in def2-TZVP with def2-SVP on C and H. So were that path's intermediates, and the reactants' complex and the deepest one where the potential binds them by over 34 kJ/mol, in one whole spin. That functional also gave the harmonic vibrations (by finite differences), the dipoles, the Mayer bond orders and the Hirshfeld charges, whose free atoms are spherical, spin-restricted Hartree–Fock ones.", "energies": "Single points on those structures in def2-TZVPD, with no counterpoise correction. ωB97M-V is the main method, and each molecule has the spin that is lowest in it. Open shells are unrestricted, and so is a singlet saddle, pair's complex or molecule with a partly filled d shell, where ωB97X-D3(BJ) finds that lower. Those states were tested for stability only in that functional, from which the others start. The d⁰ molecules of Cr, Ru and Os were tested too, unless a doubt says otherwise, but are taken as open shells only where all four functionals prefer that by 8 kJ/mol or more, since exact exchange favours it. Other singlet molecules are restricted and untested. r²SCAN has no exact exchange, and usually puts barriers too low. Spin–orbit coupling is left out, but for the levels of free O, OH and halogen atoms, which are from separate first-order PBE0 runs in our DFT code.", "CCSD(T)": "On restricted Hartree–Fock orbitals with a frozen core, in def2-TZVPP, plus MP2's change on going to def2-QZVPP. It isn't extrapolated to a complete basis. Transition metals' outer s and p shells, and the d shells of Ga to Br and In to I, are correlated in these valence bases with no counterpoise correction, which overbinds their saddles and complexes (by up to 26 kJ/mol, or 39%, in a few tests in MP2).", "thermal_terms": "Ideal gases at 1 bar, of rigid rotors with unscaled harmonic vibrations, each in one conformer. The entropy of modes under about 100 cm⁻¹ is damped by Grimme's formula. All the methods share these terms.", "rates": "Transition-state theory from the free reactants over each saddle, with Eckart's tunnelling. That is in series with their meeting, as hard spheres 5 Å across, and with the products' parting, by detailed balance with such a meeting (or for a single product, with its falling apart at kT/h). They're forward rates, in the limit of high pressure, with any complex in a steady state. An error of 10 kJ/mol changes one eightfold at 300 °C. The shared entropies' error can be tenfold too, and isn't in the spread."}, "known_errors": ["Against measurements on small molecules, ωB97M-V missed three of our five marks. Its reaction enthalpies are off by 7 kJ/mol on average (8%) in 27 cases with no transition metal, which passed, and by 20 (24%) in 14 with one, which missed. Its 16 rates of abstraction are off threefold on average, which passed. Its 12 other rates are off twentyfold, and their changes between like cases by 106%, which missed. The worst are its only two of transition metals: Ti(NMe2)4 with NH3 is ten million times too slow, for no known reason, and Fe(CO)4 with H2, which changes spin, 20,000 times too fast. Its 20 activation energies are off by 7 kJ/mol (42%), which missed. In that order CCSD(T), which lacks that Ti case, is off by 6%, 16%, elevenfold, eightfold and 21%. Four more cases have no calculated rate. Nearly all the rates are of silanes and germanes, and none is of Mo, W, Ru, Rh or Ir, nor of an exchange between centres, a silylation, an addition to an oxo or a transfer of O.", "In 47 random cases with a rate, most of them small, a separate search from other random starts gave one over ten times higher in 1 (2%), by 300,000 times, and over ten times lower in 2.", "DFT refines only the potential's lowest saddle for a stage, unless that fails. "], "molecules": {"TaBr5": {"spin": "singlet", "reacting_bonds": ["Ta–Br 2.46 Å, order 1.15"], "charges_e": ["Ta +0.48"], "dipole_D": 0.01, "symmetry_number": 6}, "AlH(CH3)2": {"spin": "singlet", "reacting_bonds": ["Al–H 1.59 Å, order 0.94"], "charges_e": ["Al +0.55"], "dipole_D": 0.75, "symmetry_number": 2}, "TaHBr4": {"spin": "singlet", "reacting_bonds": ["Ta–H 1.72 Å, order 0.95"], "charges_e": ["Ta +0.47"], "dipole_D": 0.52, "symmetry_number": 2}, "Al(CH3)2Br": {"spin": "singlet", "reacting_bonds": ["Al–Br 2.27 Å, order 1.12"], "charges_e": ["Al +0.55"], "dipole_D": 2.3, "symmetry_number": 2}}, "reaction_enthalpy_at_298_K_kJ_mol": {"ωB97M-V": -63.9, "PW6B95-D3(BJ)": -52.5, "PBE0-D3(BJ)": -57.4, "r²SCAN-D4": -55.8, "CCSD(T)": -57.4, "range": "11.4 kJ/mol, 20% of their mean size", "signs": "agree"}, "of_which_zero_point_kJ_mol": 5.5, "reaction_entropy_at_298_K_J_mol_K": 14.1, "ωB97M-V_reaction_free_energy_at_1_bar_kJ_mol": {"100 °C": -69.3, "200 °C": -70.7, "300 °C": -72.2, "400 °C": -73.6}, "paths": [{"whole_spin": "singlet", "tries": 64, "path": "The lowest found. A lower one may exist.", "stages": [{"no_barrier": "On the potential the free reactants can fall together into an intermediate with both the old and the new bonds with no barrier. ωB97X-D3(BJ) single points at 25 places on that approach, from +3 to -174 kJ/mol over those molecules in their lowest spins, show none over 4 kJ/mol, though one between two of them wouldn't show, and that functional and basis tend to bind more than ωB97M-V does."}, {"no_barrier": "On the potential the free products can fall together into an intermediate with both the old and the new bonds with no barrier. ωB97X-D3(BJ) single points at 24 places on that approach, from +2 to -124 kJ/mol over those molecules in their lowest spins, show none over 4 kJ/mol, though one between two of them wouldn't show, and that functional and basis tend to bind more than ωB97M-V does."}], "lowest_complexes_found": [{"what": "an intermediate with both the old and the new bonds", "enthalpy_over_the_free_reactants_at_298_K_kJ_mol": {"ωB97M-V": -140.1, "PW6B95-D3(BJ)": -145.9, "PBE0-D3(BJ)": -143.2, "r²SCAN-D4": -134.6, "range": "11.3 kJ/mol, 8% of their mean size", "signs": "agree"}, "entropy_at_298_K_J_mol_K": -173.5, "parting": ["Ta–Br 2.68 Å, order 0.61", "Al–H 1.73 Å, order 0.34"], "forming": ["Ta–H 1.87 Å, order 0.55", "Al–Br 2.43 Å, order 0.60"], "other_bonds_between_the_two": ["Ta–Al 3.14 Å, order 0.16"], "charge_on_the_first_reactants_atoms_e": 0.05}, {"what": "the reactants' complex", "enthalpy_over_the_free_reactants_at_298_K_kJ_mol": {"ωB97M-V": -71.5, "PW6B95-D3(BJ)": -78.0, "PBE0-D3(BJ)": -73.6, "r²SCAN-D4": -63.4, "range": "14.6 kJ/mol, 20% of their mean size", "signs": "agree"}, "entropy_at_298_K_J_mol_K": -190.2, "parting": ["Ta–Br 2.68 Å, order 0.61", "Al–H 1.58 Å, order 0.98"], "forming": ["Ta–H 4.06 Å, order 0.00", "Al–Br 2.39 Å, order 0.62"], "other_bonds_between_the_two": ["Ta–C 2.37 Å, order 0.66", "Ta–H 2.29 Å, order 0.12"], "charge_on_the_first_reactants_atoms_e": 0.05}]}], "rates": {"no_saddle": "The methods enter only by the reaction's free energy, so their agreement says nothing of the rate's error.", "°C": [100, 200, 300, 400], "log10_rate_constant_cm3_per_molecule_and_s": {"hard spheres": [-9.5, -9.5, -9.4, -9.4]}, "ωB97M-V_log10_chance_per_collision": [0.0, 0.0, 0.0, 0.0], "ωB97M-V_limited_at_300_°C_by": "the reactants' meeting, so this is only a ceiling, and the need to line up can make the real rate far lower"}, "run_times": ["search over shapes, conformers and spins, with the learned potential OrbMol-v2, 4 runs (6 to 10 atoms): 15 to 25 s each on 4 vCPUs (AMD EPYC, Intel Xeon).", "ωB97X-D3(BJ) relaxations and vibrations, and single points in four functionals, in PySCF, 2 runs (6 atoms): 645 to 1,615 s each on 8 vCPUs (AMD EPYC).", "ωB97X-D3(BJ) relaxations and vibrations, and single points in four functionals, in PySCF, 2 runs (10 atoms): 106 to 243 s each on 4 vCPUs (AMD EPYC).", "search for a reaction's path, with the learned potential OrbMol-v2 (16 atoms): 338 s on 16 vCPUs (AMD EPYC).", "ωB97X-D3(BJ) single points along a path, in PySCF, 2 runs (16 atoms): 789 to 953 s each on 16 vCPUs (AMD EPYC, Intel Xeon).", "ωB97X-D3(BJ) relaxation of a complex, its vibrations, and single points in four functionals, in PySCF, 2 runs (16 atoms): 2,869 to 3,589 s each on 16 vCPUs (AMD EPYC, Intel Xeon).", "CCSD(T) in a triple-zeta basis, and MP2 in that and a quadruple-zeta one, in PySCF (6 atoms): 2,667 s on 32 vCPUs (AMD EPYC).", "CCSD(T) in a triple-zeta basis, and MP2 in that and a quadruple-zeta one, in PySCF (10 atoms): 158 s on 4 vCPUs (AMD EPYC).", "CCSD(T) in a triple-zeta basis, and MP2 in that and a quadruple-zeta one, in PySCF (6 atoms): 1,261 s on 16 vCPUs (AMD EPYC).", "CCSD(T) in a triple-zeta basis, and MP2 in that and a quadruple-zeta one, in PySCF (10 atoms): 348 s on 8 vCPUs (AMD EPYC)."]}